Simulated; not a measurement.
{"formula": "La2W2O7(TeO3)2", "space_group": "P-1", "property": "Bader charges", "method": {"name": "r²SCAN, with Bader's analysis of the density", "program": "our DFT code", "known_error": "In our tests on over 100 crystals, our DFT code's and VASP's mean charges of an element differed by 0.01 e in the median, and by about 0.3 e at most, in perchlorates, where our DFT code's match a calculation with all the electrons."}, "notes": ["Sites are numbered by element in the order of the structure's list, and are given only where an element's atoms differ by 0.05 e or more.", "A Bader charge is not an oxidation state: in a salt it's usually smaller, and in an alloy it also counts how the atoms share the space.", "Our own script averages the atoms' charges, and gives any maximum of the density on a bond between two like atoms of a non-metal or metalloid to those atoms.", "The values leave out spin–orbit coupling.", "The remaining notes are on the crystal's structure and ground state.", "In a wide-gap oxide of Ti, V, Nb, Ta, Mo or W, the gap in r²SCAN is typically 0 to 15% below the measured edge of absorption, by our tests."], "structure": {"cell": {"a": 6.778, "b": 6.968, "c": 11.739, "alpha": 90.23, "beta": 98.26, "gamma": 93.2}, "sites": [["La", "2i", 0.1368, 0.369, 0.3674], ["La", "2i", 0.2697, 0.8694, 0.8806], ["W", "2i", 0.2543, 0.8792, 0.1888], ["W", "2i", 0.3877, 0.3775, 0.7037], ["Te", "2i", 0.253, 0.3903, 0.0505], ["Te", "2i", 0.326, 0.8191, 0.5558], ["O", "2i", 0.0052, 0.1069, 0.848], ["O", "2i", 0.0807, 0.3201, 0.1555], ["O", "2i", 0.1183, 0.6565, 0.4849], ["O", "2i", 0.1597, 0.4673, 0.7265], ["O", "2i", 0.1794, 0.8617, 0.6758], ["O", "2i", 0.2286, 0.6641, 0.0495], ["O", "2i", 0.3041, 0.6521, 0.2794], ["O", "2i", 0.303, 0.0415, 0.3084], ["O", "2i", 0.3214, 0.2545, 0.57], ["O", "2i", 0.3419, 0.0362, 0.0729], ["O", "2i", 0.4202, 0.1775, 0.8044], ["O", "2i", 0.4837, 0.6149, 0.6221], ["O", "2i", 0.4954, 0.5902, 0.8543]], "relaxed_in": "r²SCAN", "starting_structure": "a guess, made by putting other elements into another crystal's structure, and relaxing or resizing it with learned potentials"}, "values": {"mean_charges_e": {"La": 2.3, "W": 3.06, "Te": 2.39, "O": -1.19}, "charges_of_unlike_sites_e": {"O1": -1.06, "O2": -1.26, "O3": -1.25, "O4": -1.05, "O5": -1.26, "O6": -1.29, "O7": -1.23, "O8": -1.1, "O9": -1.09, "O10": -1.22, "O11": -1.18, "O12": -1.25, "O13": -1.27}, "mean_basin_volumes_Å3": {"La": 17.9, "W": 9.3, "Te": 17.9, "O": 14.1}}, "ground_state": {"method": "r²SCAN", "program": "our DFT code", "energy_above_hull_meV_per_atom": 0, "magnetic_order": "none"}, "run_times": {"this_property": ["Our DFT code, r²SCAN single point with Bader charges (38 atoms, 80 k-points): 66 s on 16 vCPUs (Intel Xeon)."]}}